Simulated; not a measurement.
{"formula": "KLaSiTe4", "space_group": "P2_1", "property": "band gap", "method": {"name": "HSE06, without phonons or spin–orbit coupling, but for the values that name the coupling", "program": "dft", "known_error": "In our tests on 150 semiconductors to which it gave 1 to 4 eV, HSE06 missed the measured gap by 0.3 eV on average, and was up to about 1 eV too narrow in ionic ones."}, "notes": ["The change that spin–orbit coupling makes to the gap is from HSE06 made self-consistent with it.", "In our tests on 16 gaps under 4 eV, HSE06 with the coupling was 0.2 eV narrower than measured on average, and it can be 1 eV narrower in an ionic crystal.", "Coordinates of k are in the reciprocal axes of the conventional cell."], "structure": {"cell": {"a": 7.313, "b": 7.621, "c": 9.412, "beta": 107.9}, "sites": [["K", "2a", 0.2486, 0, 0.0608], ["La", "2a", 0.2305, -0.0014, 0.5545], ["Si", "2a", 0.217, 0.4621, 0.3151], ["Te", "2a", 0.0161, 0.7363, 0.275], ["Te", "2a", 0.0346, 0.7242, 0.741], ["Te", "2a", 0.4129, 0.456, 0.1413], ["Te", "2a", 0.4169, 0.4105, 0.5812]], "relaxed_in": "r²SCAN+rVV10", "starting_structure": "a guess, made by putting other elements into another crystal's structure, and relaxing or resizing it with learned potentials"}, "values": {"band_gap_eV": 1.96, "gap_type": "direct", "valence_top_at": "Γ", "conduction_bottom_at": "Γ", "least_direct_gap_eV": 1.96, "band_gap_with_spin_orbit_eV": 1.73, "gap_type_with_spin_orbit": "indirect, but nearly direct", "least_direct_gap_with_spin_orbit_eV": 1.74}, "ground_state": {"method": "r²SCAN+rVV10", "program": "dft", "energy_above_hull_meV_per_atom": 0, "band_gap_eV": 1.59, "band_gap_with_spin_orbit_eV": 1.39, "magnetic_order": "none"}, "notes_on_the_results": {"notes": ["The conduction bands are as low at the zone-boundary point k = (0.5, 0, 0), to within 0.01 eV."]}, "run_times": {"this_property": ["HSE06 single point with band energies (14 atoms, 24 k-points, bands at 5 k-points): 41 s on 32 vCPUs (Intel Xeon).", "HSE06 single point with band energies (14 atoms, 12 k-points, bands at 3 k-points): 33 s on 16 vCPUs (Intel Xeon).", "HSE06+SOC single point with band energies (14 atoms, 12 k-points, bands at 3 k-points): 2.7 min on 32 vCPUs (Intel Xeon).", "Together these used 1.9 vCPU-hours."]}}